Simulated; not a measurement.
{"material": "C2/m NbSb₂(10-1) on Pnma Zr₃N₄(100)", "family": "metals on semiconductors and insulators", "design": {"substrate": "Zr3N4", "film": "NbSb2", "fit": 1}, "method": "One abrupt interface between two stoichiometric slabs in vacuum, at 0 K, with the film strained to the substrate. Indices are on the axes of each space group's standard setting. Each crystal was relaxed beforehand in r²SCAN+rVV10 in VASP. The learned potential PET-MAD ranked its faces and endings, and with D3 chose the arrangement, and but for magnetic metals and some other magnets set the film's thinning and inner displacements and each slab's far face, which DFT holds as they are. r²SCAN+rVV10 in our DFT code (PAW, 480 eV, dipole correction) relaxed up to 6 Å on each side of the interface, and the same atoms of each slab alone, for up to three pairs of endings. The values are those of the pair with the highest work of separation less the cost of its two cuts, which is the potential's less what the bare slabs gain in DFT. Band edges are those of the unstrained bulk crystals in HSE06, plus any spin–orbit shift from r²SCAN in VASP, lined up by the atoms' potentials in each slab's middle, and followed to the interface along any field there.", "check_against_measurements": {"summary": "The barriers were compared with published measurements on 249 pairs, whatever face was measured and with a pair's two barriers related by its measured gap, and were 0.45 eV off for electrons and 0.53 for holes (root mean square), with the largest misses on wide gaps. Their differences between two substrates under one metal beat predicting none, though for electrons only narrowly without the gaps of over 5 eV, but those between two metals on one substrate didn't: they were 0.44 eV off against 0.38, though 70% of those measured at 0.2 eV or more had the right sign. The works were compared with those of 62 pairs, mostly from liquid drops on ceramics or glass and then raised by 28% (the median by which the solid metals' calculated surface energies exceed their liquids' measured surface tensions), and were 0.76 J/m² too high on average, most of all on nitrides, SiC and diamond, and their differences were worse than predicting none (1.04 against 0.54 J/m²). The dipole is unchecked. Where two metals' barriers were calculated to differ by 0.65 eV or more, the measured difference was typically a third of that, so a ranking of metals is the calculation's, and may not hold in real contacts. The 25 electron barriers that were calculated at 0.6 eV or less, with 1.5 eV or more for holes, were 0.5 eV too low on average. About a fifth of the library was added after this comparison: most of its magnets, ordered alloys and semimetals, every crystal of over 24 atoms, and those with Pr, Nd or a noble gas. Eleven electron barriers with those metals, seven of them Cr's, were then 0.77 eV off, or 0.43 without Cr on BN, which was 2.2 eV too low. Three more were stopped unfinished.", "properties": {"electron barrier": {"bar": "missed, with an error in a change of substrate of 0.63 eV, against a bar of 0.40 and 1.31 for predicting no change", "least_change_taken_as_resolved": "0.65 eV"}, "hole barrier": {"bar": "missed, with an error in a change of substrate of 0.80 eV, against a bar of 0.40 and 1.71 for predicting no change", "least_change_taken_as_resolved": "0.8 eV"}}, "failed": {"a barrier's change between two metals on one substrate": "an error of 0.44 eV, against a bar of 0.40 and 0.38 for predicting no change", "work of separation": "an error in a change of 1.04 J/m², against a bar of 0.45 and 0.54 for predicting no change"}}, "known_limit": "Against measurements of liquid metals on crystals with a gap, this method's works of separation did worse than predicting no change. They are those of ideal, clean faces, and can be many times the measured ones, above all on diamond, SiC and nitrides.", "warnings": ["Only those faces of Zr₃N₄ that have small cells were tried, so it may have one of lower energy.", "Nothing tests how far the two crystals would react in time, or whether this interface could be grown. Other faces, endings or oxygen contents can give very different values."], "caution": "Some of these results are doubtful; see the notes after them.", "substrate": {"formula": "Zr3N4", "space_group": "Pnma", "lattice_lengths_A": [9.764, 3.279, 10.813], "face": "(100)", "cells_in_the_ending": 1, "outer_planes_before_relaxing": "N, Zr at 0.7 Å, ZrN at 1.1 Å, N at 1.5 Å (the cut goes through a plane of N₂, and leaves it partly filled, with N)", "on_the_relaxed_bare_face": "each element's outermost atom lies at a depth of 0.0 Å for N and 0.3 Å for Zr", "hse06_gap_eV": 1.95, "r2scan_rvv10_gap_without_spin_orbit_coupling_eV": 1.4, "spin_orbit_coupling_included": true, "bare_ionisation_energy_eV": 5.42, "bare_electron_affinity_eV": 3.47}, "film": {"formula": "NbSb2", "space_group": "C2/m", "lattice_lengths_A": [10.262, 3.658, 8.371], "face": "(10-1)", "cells_in_the_ending": 1, "outer_planes_before_relaxing": "Sb, Sb at 0.7 Å, Nb at 1.3 Å, Nb at 1.9 Å", "on_the_relaxed_bare_face": "each element's outermost atom lies at a depth of 0.0 Å for Sb and 1.3 Å for Nb", "note": "The lattice lengths are the unstrained crystal's, and the bare levels the strained film's.", "bare_work_function_eV": 4.76}, "fit": "3 cells of NbSb₂(10-1) on 3 of Zr₃N₄(100), with [101] along [010], in 106.4 Å² and 264 atoms; the film is strained by +4.1% and −1.5% in the plane and −0.6% along its normal", "values": {"electron_barrier_eV": 0.12, "hole_barrier_eV": 1.84, "work_of_separation_J_per_m2": 1.05, "shortest_distance_across_A": 1.9, "interface_dipole_eV": 1.17}, "standard_errors": {"electron_barrier_eV": 0.2, "hole_barrier_eV": 0.2, "interface_dipole_eV": 0.2}, "definitions": {"electron_barrier_eV": "The substrate's conduction edge less the Fermi level.", "hole_barrier_eV": "The Fermi level less the substrate's valence edge.", "work_of_separation_J_per_m2": "The energy to part the interface into two relaxed slabs, with the film still strained.", "shortest_distance_across_A": "The shortest distance between an atom of the substrate and one of the film.", "interface_dipole_eV": "How far joining raises the film's levels against the substrate's, from where a common vacuum level puts them.", "standard_errors": "Rough allowances for tied endings, a field in a slab, charge in r²SCAN's bands or a semimetal's gap on the k-mesh. They aren't statistical, and leave out the method's own error."}, "search": ["the learned potential PET-MAD, with D3's dispersion, relaxed 48 placings of 3 pairs of endings, and has a work of separation of 1.41 J/m² for this one", "Zr₃N₄ ends, before relaxing and in one cell of its face, in N, Zr at 0.7 Å, ZrN at 1.1 Å, N at 1.5 Å (the cut goes through a plane of N₂, and leaves it partly filled, with N)", "NbSb₂ ends, before relaxing and in one cell of its face, in Sb, Sb at 0.7 Å, Nb at 1.3 Å, Nb at 1.9 Å"], "other_endings": ["in the same DFT with Zr₃N₄ ending in ZrN, N at 0.9 Å, ZrN at 1.3 Å, Zr at 1.6 Å (the cut goes through a plane of ZrN₂, and leaves it partly filled, with ZrN), which ranks 0.17 J/m² behind: electron barrier 0.39 eV, hole barrier 1.57 eV, dipole +1.06 eV and work of separation 0.80 J/m², with a bare ionisation energy of 5.27 eV for Zr₃N₄ and Sb–N nearest across (its joined cell's furthest atom, of Sb, moved 0.54 Å)", "in the same DFT with Zr₃N₄ ending in ZrN, N at 1.2 Å, ZrN at 1.6 Å, Zr at 1.9 Å (the cut goes through a plane of ZrN₂, and leaves it partly filled, with ZrN), which ranks 0.36 J/m² behind: electron barrier 0.95 eV, hole barrier 1.00 eV, dipole −0.02 eV and work of separation 0.58 J/m², with a bare ionisation energy of 5.78 eV for Zr₃N₄ and Sb–N nearest across (its joined cell's furthest atom, of Zr, moved 0.78 Å)"], "bonding": "shortest distance across 1.90 Å (Nb–N, the film's atom first); contacts within 1.17 times their covalent radii and 0.7 Å of both atoms' shortest: Nb–N 1.9 per nm² at 1.90–1.96 Å, Sb–N 0.9 per nm² at 2.11 Å, Sb–Zr 5.6 per nm² at 2.90–3.44 Å", "structure": {"cell_A": [[9.838, 0.0, 0.0], [0.0, 10.813, 0.0], [0.0, 0.0, 50.4]], "symbols": "N Zr N Zr N Zr N N Zr N Zr N Zr N N Zr N Zr N Zr N N Zr N Zr N Zr N N Zr N Zr N Zr N N Zr N Zr N Zr N N Zr N Zr N Zr N N Zr N Zr N Zr N N Zr N Zr N Zr N N Zr N Zr N Zr N N Zr N Zr N Zr N N Zr N Zr N Zr N N Zr N Zr N Zr N N Zr N Zr N Zr N N Zr N Zr N Zr N N Zr N Zr N Zr N N Zr N Zr N Zr N N Zr N Zr N Zr N N Zr N Zr N Zr N N Zr N Zr N Zr N N Zr N Zr N Zr N N Zr N Zr N Zr N N Zr N Zr N Zr N N Zr N Zr N Zr N N Zr N Zr N Zr N N Zr N Zr N Zr N N Zr N Zr N Zr N N Zr N Zr N Zr N N Zr N Zr N Zr N N Zr N Zr N Zr N Sb Sb Nb Nb Sb Sb Sb Sb Nb Nb Sb Sb Sb Sb Nb Nb Sb Sb Sb Sb Nb Nb Sb Sb Sb Sb Nb Nb Sb Sb Sb Sb Nb Nb Sb Sb Sb Sb Nb Nb Sb Sb Sb Sb Nb Nb Sb Sb Sb Sb Nb Nb Sb Sb", "substrate_atoms": 210, "positions_from_the_learned_potential_A": [[2.46, 2.87, 7.19], [0.81, 4.01, 7.49], [2.46, 0.19, 7.62], [0.82, 9.99, 8.2], [2.46, 5.67, 8.13], [0.82, 6.86, 8.92], [2.46, 8.45, 8.97], [0.82, 3.2, 9.38], [2.46, 1.74, 9.03], [0.82, 0.17, 10.06], [2.46, 4.37, 10.58], [0.82, 5.77, 10.6], [2.46, 9.45, 10.95], [2.46, 2.43, 11.53], [0.82, 8.4, 11.67], [0.82, 1.35, 12.25], [2.46, 5.1, 12.58], [0.82, 6.42, 12.62], [2.46, 10.62, 12.97], [0.82, 9.22, 13.83], [2.46, 7.73, 13.89], [0.82, 2.32, 14.14], [2.46, 3.81, 14.2], [0.82, 5.21, 15.06], [2.46, 1.01, 15.41], [0.82, 10.51, 15.45], [2.46, 6.75, 15.78], [2.46, 2.96, 16.41], [0.82, 7.85, 16.51], [0.82, 4.06, 17.13], [2.46, 0.3, 17.46], [0.82, 9.8, 17.5], [2.46, 5.6, 17.86], [0.82, 7.0, 18.72], [2.46, 8.49, 18.77], [0.82, 3.09, 19.03], [2.46, 1.6, 19.08], [0.82, 0.2, 19.94], [2.46, 4.4, 20.29], [0.82, 5.71, 20.33], [2.46, 9.47, 20.66], [2.46, 2.44, 21.29], [0.82, 8.37, 21.39], [0.82, 1.35, 22.01], [2.46, 5.1, 22.34], [0.82, 6.42, 22.38], [2.46, 10.62, 22.74], [0.82, 9.22, 23.6], [2.46, 7.73, 23.65], [0.82, 2.32, 23.91], [2.46, 3.81, 23.96], [0.82, 5.21, 24.82], [2.46, 1.01, 25.17], [0.82, 10.51, 25.22], [2.46, 6.77, 25.53], [2.46, 2.95, 26.22], [0.81, 7.83, 26.35], [0.83, 4.09, 26.86], [2.44, 0.37, 27.19], [0.82, 9.84, 27.25], [2.45, 5.61, 27.68], [0.84, 7.13, 28.55], [2.51, 8.58, 28.58], [0.8, 3.14, 28.89], [2.47, 1.62, 28.76], [0.79, 0.24, 29.53], [2.45, 4.68, 29.8], [0.79, 5.82, 30.1], [2.44, 9.74, 30.33], [0.91, 8.57, 31.21], [5.73, 2.87, 7.19], [4.09, 4.01, 7.49], [5.74, 0.19, 7.62], [4.1, 9.99, 8.2], [5.74, 5.67, 8.13], [4.1, 6.86, 8.92], [5.74, 8.45, 8.97], [4.1, 3.2, 9.38], [5.74, 1.74, 9.03], [4.1, 0.17, 10.06], [5.74, 4.37, 10.58], [4.1, 5.77, 10.6], [5.74, 9.45, 10.95], [5.74, 2.43, 11.53], [4.1, 8.4, 11.67], [4.1, 1.35, 12.25], [5.74, 5.1, 12.58], [4.1, 6.42, 12.62], [5.74, 10.62, 12.97], [4.1, 9.22, 13.83], [5.74, 7.73, 13.89], [4.1, 2.32, 14.14], [5.74, 3.81, 14.2], [4.1, 5.21, 15.06], [5.74, 1.01, 15.41], [4.1, 10.51, 15.45], [5.74, 6.75, 15.78], [5.74, 2.96, 16.41], [4.1, 7.85, 16.51], [4.1, 4.06, 17.13], [5.74, 0.3, 17.46], [4.1, 9.8, 17.5], [5.74, 5.6, 17.86], [4.1, 7.0, 18.72], [5.74, 8.49, 18.77], [4.1, 3.09, 19.03], [5.74, 1.6, 19.08], [4.1, 0.2, 19.94], [5.74, 4.4, 20.29], [4.1, 5.71, 20.33], [5.74, 9.47, 20.66], [5.74, 2.44, 21.29], [4.1, 8.37, 21.39], [4.1, 1.35, 22.01], [5.74, 5.1, 22.34], [4.1, 6.42, 22.38], [5.74, 10.62, 22.74], [4.1, 9.22, 23.6], [5.74, 7.73, 23.65], [4.1, 2.32, 23.91], [5.74, 3.81, 23.96], [4.1, 5.21, 24.82], [5.74, 1.01, 25.17], [4.1, 10.51, 25.22], [5.74, 6.76, 25.51], [5.73, 3.0, 26.14], [4.11, 7.85, 26.31], [4.1, 4.07, 26.85], [5.76, 0.43, 27.23], [4.11, 9.91, 27.33], [5.73, 5.6, 27.63], [4.1, 7.07, 28.4], [5.75, 8.56, 28.68], [4.11, 3.15, 28.91], [5.75, 1.51, 28.95], [4.06, 0.23, 29.42], [5.73, 4.66, 29.65], [4.08, 5.87, 30.08], [5.84, 9.6, 30.53], [4.01, 9.3, 31.61], [9.01, 2.87, 7.19], [7.37, 4.01, 7.49], [9.02, 0.19, 7.62], [7.38, 9.99, 8.2], [9.02, 5.67, 8.13], [7.38, 6.86, 8.92], [9.02, 8.45, 8.97], [7.38, 3.2, 9.38], [9.02, 1.74, 9.03], [7.38, 0.17, 10.06], [9.02, 4.37, 10.58], [7.38, 5.77, 10.6], [9.02, 9.45, 10.95], [9.02, 2.43, 11.53], [7.38, 8.4, 11.67], [7.38, 1.35, 12.25], [9.02, 5.1, 12.58], [7.38, 6.42, 12.62], [9.02, 10.62, 12.97], [7.38, 9.22, 13.83], [9.02, 7.73, 13.89], [7.38, 2.32, 14.14], [9.02, 3.81, 14.2], [7.38, 5.21, 15.06], [9.02, 1.01, 15.41], [7.38, 10.51, 15.45], [9.02, 6.75, 15.78], [9.02, 2.96, 16.41], [7.38, 7.85, 16.51], [7.38, 4.06, 17.13], [9.02, 0.3, 17.46], [7.38, 9.8, 17.5], [9.02, 5.6, 17.86], [7.38, 7.0, 18.72], [9.02, 8.49, 18.77], [7.38, 3.09, 19.03], [9.02, 1.6, 19.08], [7.38, 0.2, 19.94], [9.02, 4.4, 20.29], [7.38, 5.71, 20.33], [9.02, 9.47, 20.66], [9.02, 2.44, 21.29], [7.38, 8.37, 21.39], [7.38, 1.35, 22.01], [9.02, 5.1, 22.34], [7.38, 6.42, 22.38], [9.02, 10.62, 22.74], [7.38, 9.22, 23.6], [9.02, 7.73, 23.65], [7.38, 2.32, 23.91], [9.02, 3.81, 23.96], [7.38, 5.21, 24.82], [9.02, 1.01, 25.17], [7.38, 10.51, 25.22], [9.02, 6.76, 25.52], [9.02, 2.96, 26.2], [7.38, 7.84, 26.32], [7.37, 4.05, 26.82], [9.03, 0.35, 27.18], [7.37, 9.89, 27.32], [9.03, 5.59, 27.69], [7.37, 7.07, 28.41], [8.99, 8.56, 28.65], [7.38, 3.14, 28.89], [9.01, 1.57, 28.76], [7.46, 0.18, 29.49], [9.01, 4.68, 29.65], [7.39, 5.86, 30.06], [9.15, 9.66, 30.43], [7.64, 9.45, 31.93], [8.23, 0.55, 43.21], [2.29, 0.55, 42.71], [0.28, 2.35, 41.81], [6.98, 9.56, 41.27], [4.67, 0.56, 40.99], [8.8, 0.55, 39.99], [1.79, 2.35, 39.37], [5.83, 2.36, 38.66], [3.66, 0.56, 38.11], [0.44, 0.52, 37.42], [8.13, 2.34, 36.99], [2.34, 2.33, 36.22], [5.16, 0.6, 35.56], [9.28, 0.6, 34.59], [7.03, 2.4, 34.42], [3.94, 9.65, 33.49], [1.82, 0.78, 32.85], [5.73, 1.06, 32.36], [8.23, 7.76, 43.21], [2.29, 7.76, 42.71], [0.28, 9.56, 41.81], [6.98, 5.96, 41.27], [4.67, 7.76, 40.99], [8.8, 7.76, 39.99], [1.79, 9.56, 39.37], [5.83, 9.57, 38.66], [3.66, 7.77, 38.11], [0.45, 7.78, 37.41], [8.1, 9.57, 36.82], [2.36, 9.57, 36.16], [5.06, 7.74, 35.43], [9.23, 7.7, 34.63], [7.11, 9.57, 33.74], [3.72, 5.75, 33.58], [1.69, 7.72, 32.92], [5.81, 7.2, 32.32], [8.23, 4.15, 43.21], [2.29, 4.15, 42.71], [0.28, 5.96, 41.81], [6.98, 2.35, 41.27], [4.67, 4.16, 40.99], [8.8, 4.15, 39.99], [1.79, 5.96, 39.37], [5.83, 5.97, 38.66], [3.66, 4.16, 38.11], [0.47, 4.17, 37.44], [8.12, 5.97, 36.98], [2.37, 5.98, 36.16], [5.09, 4.18, 35.63], [9.26, 4.16, 34.67], [6.98, 5.88, 34.41], [3.79, 2.45, 33.78], [1.69, 3.99, 32.69], [5.93, 4.05, 32.46]], "relaxed_positions_A": [[2.46, 2.87, 7.19], [0.81, 4.01, 7.49], [2.46, 0.19, 7.62], [0.82, 9.99, 8.2], [2.46, 5.67, 8.13], [0.82, 6.86, 8.92], [2.46, 8.45, 8.97], [0.82, 3.2, 9.38], [2.46, 1.74, 9.03], [0.82, 0.17, 10.06], [2.46, 4.37, 10.58], [0.82, 5.77, 10.6], [2.46, 9.45, 10.95], [2.46, 2.43, 11.53], [0.82, 8.4, 11.67], [0.82, 1.35, 12.25], [2.46, 5.1, 12.58], [0.82, 6.42, 12.62], [2.46, 10.62, 12.97], [0.82, 9.22, 13.83], [2.46, 7.73, 13.89], [0.82, 2.32, 14.14], [2.46, 3.81, 14.2], [0.82, 5.21, 15.06], [2.46, 1.01, 15.41], [0.82, 10.51, 15.45], [2.46, 6.75, 15.78], [2.46, 2.96, 16.41], [0.82, 7.85, 16.51], [0.82, 4.06, 17.13], [2.46, 0.3, 17.46], [0.82, 9.8, 17.5], [2.46, 5.6, 17.86], [0.82, 7.0, 18.72], [2.46, 8.49, 18.77], [0.82, 3.09, 19.03], [2.46, 1.6, 19.08], [0.82, 0.2, 19.94], [2.46, 4.4, 20.29], [0.82, 5.71, 20.33], [2.46, 9.47, 20.66], [2.46, 2.44, 21.29], [0.82, 8.37, 21.39], [0.82, 1.35, 22.01], [2.46, 5.1, 22.34], [0.82, 6.42, 22.38], [2.46, 10.62, 22.74], [0.82, 9.22, 23.6], [2.46, 7.73, 23.65], [0.82, 2.32, 23.91], [2.46, 3.81, 23.96], [0.82, 5.21, 24.82], [2.46, 1.01, 25.17], [0.82, 10.51, 25.22], [2.46, 6.77, 25.56], [2.46, 2.95, 26.22], [0.81, 7.84, 26.34], [0.83, 4.08, 26.9], [2.44, 0.35, 27.16], [0.82, 9.84, 27.27], [2.46, 5.59, 27.65], [0.85, 7.14, 28.6], [2.52, 8.58, 28.55], [0.8, 3.13, 28.88], [2.46, 1.6, 28.74], [0.79, 0.21, 29.47], [2.46, 4.63, 29.84], [0.81, 5.78, 30.09], [2.46, 9.7, 30.35], [0.91, 8.45, 31.06], [5.73, 2.87, 7.19], [4.09, 4.01, 7.49], [5.74, 0.19, 7.62], [4.1, 9.99, 8.2], [5.74, 5.67, 8.13], [4.1, 6.86, 8.92], [5.74, 8.45, 8.97], [4.1, 3.2, 9.38], [5.74, 1.74, 9.03], [4.1, 0.17, 10.06], [5.74, 4.37, 10.58], [4.1, 5.77, 10.6], [5.74, 9.45, 10.95], [5.74, 2.43, 11.53], [4.1, 8.4, 11.67], [4.1, 1.35, 12.25], [5.74, 5.1, 12.58], [4.1, 6.42, 12.62], [5.74, 10.62, 12.97], [4.1, 9.22, 13.83], [5.74, 7.73, 13.89], [4.1, 2.32, 14.14], [5.74, 3.81, 14.2], [4.1, 5.21, 15.06], [5.74, 1.01, 15.41], [4.1, 10.51, 15.45], [5.74, 6.75, 15.78], [5.74, 2.96, 16.41], [4.1, 7.85, 16.51], [4.1, 4.06, 17.13], [5.74, 0.3, 17.46], [4.1, 9.8, 17.5], [5.74, 5.6, 17.86], [4.1, 7.0, 18.72], [5.74, 8.49, 18.77], [4.1, 3.09, 19.03], [5.74, 1.6, 19.08], [4.1, 0.2, 19.94], [5.74, 4.4, 20.29], [4.1, 5.71, 20.33], [5.74, 9.47, 20.66], [5.74, 2.44, 21.29], [4.1, 8.37, 21.39], [4.1, 1.35, 22.01], [5.74, 5.1, 22.34], [4.1, 6.42, 22.38], [5.74, 10.62, 22.74], [4.1, 9.22, 23.6], [5.74, 7.73, 23.65], [4.1, 2.32, 23.91], [5.74, 3.81, 23.96], [4.1, 5.21, 24.82], [5.74, 1.01, 25.17], [4.1, 10.51, 25.22], [5.74, 6.75, 25.52], [5.73, 2.99, 26.13], [4.12, 7.85, 26.29], [4.1, 4.06, 26.87], [5.75, 0.38, 27.23], [4.1, 9.88, 27.33], [5.74, 5.58, 27.62], [4.11, 7.06, 28.43], [5.76, 8.52, 28.69], [4.11, 3.14, 28.9], [5.74, 1.45, 28.97], [4.03, 0.24, 29.4], [5.74, 4.62, 29.67], [4.1, 5.84, 30.07], [5.87, 9.52, 30.61], [4.02, 9.24, 31.55], [9.01, 2.87, 7.19], [7.37, 4.01, 7.49], [9.02, 0.19, 7.62], [7.38, 9.99, 8.2], [9.02, 5.67, 8.13], [7.38, 6.86, 8.92], [9.02, 8.45, 8.97], [7.38, 3.2, 9.38], [9.02, 1.74, 9.03], [7.38, 0.17, 10.06], [9.02, 4.37, 10.58], [7.38, 5.77, 10.6], [9.02, 9.45, 10.95], [9.02, 2.43, 11.53], [7.38, 8.4, 11.67], [7.38, 1.35, 12.25], [9.02, 5.1, 12.58], [7.38, 6.42, 12.62], [9.02, 10.62, 12.97], [7.38, 9.22, 13.83], [9.02, 7.73, 13.89], [7.38, 2.32, 14.14], [9.02, 3.81, 14.2], [7.38, 5.21, 15.06], [9.02, 1.01, 15.41], [7.38, 10.51, 15.45], [9.02, 6.75, 15.78], [9.02, 2.96, 16.41], [7.38, 7.85, 16.51], [7.38, 4.06, 17.13], [9.02, 0.3, 17.46], [7.38, 9.8, 17.5], [9.02, 5.6, 17.86], [7.38, 7.0, 18.72], [9.02, 8.49, 18.77], [7.38, 3.09, 19.03], [9.02, 1.6, 19.08], [7.38, 0.2, 19.94], [9.02, 4.4, 20.29], [7.38, 5.71, 20.33], [9.02, 9.47, 20.66], [9.02, 2.44, 21.29], [7.38, 8.37, 21.39], [7.38, 1.35, 22.01], [9.02, 5.1, 22.34], [7.38, 6.42, 22.38], [9.02, 10.62, 22.74], [7.38, 9.22, 23.6], [9.02, 7.73, 23.65], [7.38, 2.32, 23.91], [9.02, 3.81, 23.96], [7.38, 5.21, 24.82], [9.02, 1.01, 25.17], [7.38, 10.51, 25.22], [9.03, 6.77, 25.54], [9.03, 2.96, 26.19], [7.38, 7.84, 26.3], [7.37, 4.02, 26.85], [9.02, 0.35, 27.16], [7.38, 9.86, 27.33], [9.03, 5.56, 27.69], [7.37, 7.04, 28.42], [8.98, 8.54, 28.63], [7.37, 3.12, 28.89], [9.01, 1.53, 28.77], [7.45, 0.17, 29.47], [9.02, 4.64, 29.68], [7.39, 5.82, 30.06], [9.16, 9.61, 30.43], [7.7, 9.44, 31.94], [8.18, 0.5, 43.25], [2.24, 0.5, 42.76], [0.23, 2.3, 41.86], [6.93, 9.52, 41.32], [4.62, 0.51, 41.04], [8.75, 0.5, 40.03], [1.74, 2.31, 39.42], [5.78, 2.31, 38.71], [3.61, 0.51, 38.16], [0.4, 0.49, 37.46], [8.1, 2.31, 37.0], [2.35, 2.29, 36.25], [5.11, 0.5, 35.56], [9.25, 0.56, 34.65], [6.98, 2.36, 34.42], [3.89, 9.57, 33.47], [1.79, 0.66, 32.88], [5.73, 1.0, 32.38], [8.18, 7.71, 43.25], [2.24, 7.71, 42.76], [0.23, 9.51, 41.86], [6.93, 5.91, 41.32], [4.62, 7.72, 41.04], [8.75, 7.71, 40.03], [1.74, 9.52, 39.42], [5.78, 9.52, 38.71], [3.61, 7.72, 38.16], [0.41, 7.74, 37.44], [8.07, 9.52, 36.86], [2.35, 9.52, 36.19], [5.02, 7.7, 35.47], [9.22, 7.69, 34.65], [7.15, 9.53, 33.76], [3.69, 5.76, 33.63], [1.69, 7.71, 32.88], [5.75, 7.21, 32.38], [8.18, 4.11, 43.25], [2.24, 4.11, 42.76], [0.23, 5.91, 41.86], [6.93, 2.31, 41.32], [4.62, 4.11, 41.04], [8.75, 4.11, 40.03], [1.74, 5.91, 39.42], [5.78, 5.92, 38.71], [3.61, 4.11, 38.16], [0.44, 4.12, 37.46], [8.1, 5.93, 37.0], [2.35, 5.94, 36.2], [5.04, 4.14, 35.67], [9.22, 4.12, 34.66], [6.96, 5.85, 34.43], [3.79, 2.38, 33.79], [1.73, 3.93, 32.68], [5.78, 4.06, 32.54]], "largest_force_eV_per_A": 0.068}, "notes_on_the_results": {"warnings": ["Alone, the slab of Zr₃N₄ has states deep in its gap, as a face that isn't fully reconstructed does. Its bare levels, the dipole and the work may therefore be far from a real surface's, and so may the line-up where the crystals hardly bond.", "The Fermi level has reached r²SCAN's own conduction band, whose carriers hold it back, so the barriers are less sure. The edges are read just behind the relaxed atoms.", "NbSb₂ has few states at its Fermi level, which its faces, strain or doping can therefore move, and it's calculated without spin–orbit coupling.", "The joined cell has rearranged, moving an atom of N in Zr₃N₄ by 1.4 Å, and another search could end elsewhere."]}, "run_times": ["structure search with the learned potential PET-MAD and D3 (264 atoms): 722 s on 16 vCPUs (AMD EPYC).", "r²SCAN+rVV10 potentials and edges of a bulk crystal in our DFT code (28 atoms): 6 s on 16 vCPUs (AMD EPYC).", "HSE06 band edges of a bulk crystal in our DFT code (28 atoms): 8 s on 60 vCPUs (Intel Xeon).", "r²SCAN+rVV10 relaxation of a slab in our DFT code, 7 runs (54 to 264 atoms): 112 to 1,703 s each on 16 vCPUs (AMD EPYC, Intel Xeon).", "r²SCAN+rVV10 single point of a slab in our DFT code, 6 runs (210 to 264 atoms): 83 to 632 s each on 60 vCPUs (AMD EPYC, Intel Xeon).", "r²SCAN+rVV10 single point of a slab in our DFT code (54 atoms): 29 s on 16 vCPUs (AMD EPYC)."]}